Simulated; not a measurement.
{"material": "Cmcm SrSn(010) on R-3m RbLuSe₂(10-14)", "family": "metals on semiconductors and insulators", "design": {"substrate": "RbLuSe2", "film": "SrSn", "fit": 1}, "method": "One abrupt interface between two stoichiometric slabs in vacuum, at 0 K, with the film strained to the substrate. Indices are on the axes of each space group's standard setting. Each crystal was relaxed beforehand in r²SCAN+rVV10 in VASP. The learned potential PET-MAD ranked its faces and endings, and with D3 chose the arrangement, and but for magnetic metals and some other magnets set the film's thinning and inner displacements and each slab's far face, which DFT holds as they are. r²SCAN+rVV10 in our DFT code (PAW, 480 eV, dipole correction) relaxed up to 6 Å on each side of the interface, and the same atoms of each slab alone, for up to three pairs of endings. The values are those of the pair with the highest work of separation less the cost of its two cuts, which is the potential's less what the bare slabs gain in DFT. Band edges are those of the unstrained bulk crystals in HSE06, plus any spin–orbit shift from r²SCAN in VASP, lined up by the atoms' potentials in each slab's middle, and followed to the interface along any field there.", "check_against_measurements": {"summary": "The barriers were compared with published measurements on 249 pairs, whatever face was measured and with a pair's two barriers related by its measured gap, and were 0.45 eV off for electrons and 0.53 for holes (root mean square), with the largest misses on wide gaps. Their differences between two substrates under one metal beat predicting none, though for electrons only narrowly without the gaps of over 5 eV, but those between two metals on one substrate didn't: they were 0.44 eV off against 0.38, though 70% of those measured at 0.2 eV or more had the right sign. The works were compared with those of 62 pairs, mostly from liquid drops on ceramics or glass and then raised by 28% (the median by which the solid metals' calculated surface energies exceed their liquids' measured surface tensions), and were 0.76 J/m² too high on average, most of all on nitrides, SiC and diamond, and their differences were worse than predicting none (1.04 against 0.54 J/m²). The dipole is unchecked. Where two metals' barriers were calculated to differ by 0.65 eV or more, the measured difference was typically a third of that, so a ranking of metals is the calculation's, and may not hold in real contacts. The 25 electron barriers that were calculated at 0.6 eV or less, with 1.5 eV or more for holes, were 0.5 eV too low on average. About a fifth of the library was added after this comparison: most of its magnets, ordered alloys and semimetals, every crystal of over 24 atoms, and those with Pr, Nd or a noble gas. Eleven electron barriers with those metals, seven of them Cr's, were then 0.77 eV off, or 0.43 without Cr on BN, which was 2.2 eV too low. Three more were stopped unfinished.", "properties": {"electron barrier": {"bar": "missed, with an error in a change of substrate of 0.63 eV, against a bar of 0.40 and 1.31 for predicting no change", "least_change_taken_as_resolved": "0.65 eV"}, "hole barrier": {"bar": "missed, with an error in a change of substrate of 0.80 eV, against a bar of 0.40 and 1.71 for predicting no change", "least_change_taken_as_resolved": "0.8 eV"}}, "failed": {"a barrier's change between two metals on one substrate": "an error of 0.44 eV, against a bar of 0.40 and 0.38 for predicting no change", "work of separation": "an error in a change of 1.04 J/m², against a bar of 0.45 and 0.54 for predicting no change"}}, "known_limit": "Against measurements of liquid metals on crystals with a gap, this method's works of separation did worse than predicting no change. They are those of ideal, clean faces, and can be many times the measured ones, above all on diamond, SiC and nitrides. Where our DFT code holds a lanthanide's 4f shell in the core, it uses pslibrary's PAW files with an added f projector. That projector was set by agreement with VASP, so a repeat in VASP isn't wholly independent.", "warnings": ["The 4f electrons of Lu are held in the core, as for a trivalent atom, by pslibrary's PAW files with an added f projector that was set by agreement with VASP.", "Nothing tests how far the two crystals would react in time, or whether this interface could be grown. Other faces, endings or oxygen contents can give very different values."], "caution": "Some of these results are doubtful; see the notes after them.", "substrate": {"formula": "RbLuSe2", "space_group": "R-3m", "lattice_lengths_A": [4.111, 4.111, 23.668], "face": "(10-14)", "cells_in_the_ending": 1, "outer_planes_before_relaxing": "RbLuSe, Se at 0.5 Å", "on_the_relaxed_bare_face": "each element's outermost atom lies at a depth of 0.0 Å for Rb, 0.0 Å for Se and 0.6 Å for Lu", "hse06_gap_eV": 2.65, "r2scan_rvv10_gap_without_spin_orbit_coupling_eV": 2.34, "spin_orbit_coupling_included": true, "bare_ionisation_energy_eV": 4.75, "bare_electron_affinity_eV": 2.1}, "film": {"formula": "SrSn", "space_group": "Cmcm", "lattice_lengths_A": [5.071, 12.067, 4.5], "face": "(010)", "cells_in_the_ending": 1, "outer_planes_before_relaxing": "Sr, Sn at 0.7 Å, Sn at 2.6 Å", "on_the_relaxed_bare_face": "each element's outermost atom lies at a depth of 0.0 Å for Sr and 0.6 Å for Sn", "note": "The lattice lengths are the unstrained crystal's, and the bare levels the strained film's.", "bare_work_function_eV": 2.06}, "fit": "7 cells of SrSn(010) on 4 of RbLuSe₂(10-14), with [10-2] along [3-2-1-1], in 151.4 Å² and 152 atoms; the film is strained by −2.3% and −3.0% in the plane and +1.4% along its normal", "values": {"electron_barrier_eV": 0.17, "hole_barrier_eV": 2.48, "work_of_separation_J_per_m2": 0.39, "shortest_distance_across_A": 3.19, "interface_dipole_eV": -0.21}, "standard_errors": {"electron_barrier_eV": 0.2, "hole_barrier_eV": 0.2, "interface_dipole_eV": 0.2}, "definitions": {"electron_barrier_eV": "The substrate's conduction edge less the Fermi level.", "hole_barrier_eV": "The Fermi level less the substrate's valence edge.", "work_of_separation_J_per_m2": "The energy to part the interface into two relaxed slabs, with the film still strained.", "shortest_distance_across_A": "The shortest distance between an atom of the substrate and one of the film.", "interface_dipole_eV": "How far joining raises the film's levels against the substrate's, from where a common vacuum level puts them.", "standard_errors": "Rough allowances for tied endings, a field in a slab, charge in r²SCAN's bands or a semimetal's gap on the k-mesh. They aren't statistical, and leave out the method's own error."}, "search": ["the learned potential PET-MAD, with D3's dispersion, relaxed 32 placings, and has a work of separation of 0.44 J/m² for this one", "RbLuSe₂ ends, before relaxing and in one cell of its face, in RbLuSe, Se at 0.5 Å", "SrSn ends, before relaxing and in one cell of its face, in Sr, Sn at 0.7 Å, Sn at 2.6 Å"], "other_endings": [], "bonding": "shortest distance across 3.19 Å (Sr–Se, the film's atom first); contacts within 1.17 times their covalent radii and 0.7 Å of both atoms' shortest: Sr–Se 4.6 per nm² at 3.19–3.66 Å, Sr–Rb 3.3 per nm² at 3.55–4.09 Å, Sr–Lu 2.0 per nm² at 3.72–3.93 Å, Sn–Rb 1.3 per nm² at 3.90–3.94 Å", "structure": {"cell_A": [[4.111, 9.207, 0.0], [-12.333, 9.207, 0.0], [0.0, 0.0, 43.2]], "symbols": "Se Rb Lu Se Se Rb Lu Se Se Rb Lu Se Se Rb Lu Se Se Rb Lu Se Se Rb Lu Se Se Rb Lu Se Se Rb Lu Se Se Rb Lu Se Se Rb Lu Se Se Rb Lu Se Se Rb Lu Se Se Rb Lu Se Se Rb Lu Se Se Rb Lu Se Se Rb Lu Se Se Rb Lu Se Se Rb Lu Se Se Rb Lu Se Se Rb Lu Se Se Rb Lu Se Se Rb Lu Se Se Rb Lu Se Se Rb Lu Se Sr Sn Sn Sr Sr Sn Sn Sr Sr Sn Sn Sr Sr Sn Sn Sr Sr Sn Sn Sr Sr Sn Sn Sr Sr Sn Sn Sr Sr Sn Sn Sr Sr Sn Sn Sr Sr Sn Sn Sr Sr Sn Sn Sr Sr Sn Sn Sr Sr Sn Sn Sr Sr Sn Sn Sr", "substrate_atoms": 96, "positions_from_the_learned_potential_A": [[-4.11, 11.93, 7.58], [-6.16, 9.16, 7.56], [-6.17, 13.69, 8.1], [-8.22, 6.46, 8.05], [-6.17, 13.75, 10.79], [-4.11, 11.04, 10.85], [-8.22, 6.52, 10.87], [-10.28, 8.41, 11.09], [-8.22, 6.39, 13.72], [-6.17, 12.91, 13.95], [-10.28, 8.3, 13.95], [-4.11, 10.22, 14.18], [-10.28, 8.22, 16.77], [-4.11, 14.74, 17.0], [-4.11, 10.14, 17.0], [-6.17, 12.06, 17.23], [-4.11, 10.03, 19.89], [-6.17, 16.61, 20.01], [-6.16, 11.9, 20.01], [-4.12, 13.89, 20.17], [-6.19, 11.96, 22.96], [-8.22, 9.31, 23.16], [-8.19, 13.91, 22.79], [-6.17, 15.81, 23.32], [0.0, 11.93, 7.58], [-2.05, 9.16, 7.56], [-2.06, 13.69, 8.1], [-4.11, 6.46, 8.05], [-2.05, 13.75, 10.79], [0.0, 11.04, 10.85], [-4.11, 6.52, 10.87], [-6.17, 8.41, 11.09], [-4.11, 6.39, 13.72], [-2.06, 12.91, 13.95], [-6.17, 8.3, 13.95], [0.0, 10.22, 14.18], [-6.17, 8.22, 16.77], [-4.11, 5.54, 17.0], [0.0, 10.14, 17.0], [-2.06, 12.06, 17.23], [0.01, 10.04, 19.86], [-6.14, 7.36, 20.13], [-2.05, 11.93, 20.05], [-4.11, 4.65, 20.28], [-2.14, 11.93, 22.97], [-4.13, 9.28, 23.27], [-4.17, 13.93, 22.84], [-6.17, 6.34, 23.55], [-8.22, 11.93, 7.58], [-10.27, 9.16, 7.56], [-10.28, 13.69, 8.1], [-8.22, 15.67, 8.05], [-10.28, 13.75, 10.79], [-8.22, 11.04, 10.85], [-8.22, 15.72, 10.87], [2.05, 8.41, 11.09], [-8.22, 15.59, 13.72], [-10.28, 12.91, 13.95], [2.06, 8.3, 13.95], [-8.22, 10.22, 14.18], [2.06, 8.22, 16.77], [-8.22, 14.74, 17.0], [-8.22, 10.14, 17.0], [-10.28, 12.06, 17.23], [-8.23, 10.03, 19.88], [2.08, 7.39, 20.02], [-10.3, 11.94, 20.03], [-8.21, 13.89, 20.14], [-10.28, 12.06, 22.91], [0.02, 0.07, 23.26], [0.02, 4.81, 22.91], [2.13, 6.55, 23.38], [0.0, 2.72, 7.58], [2.06, 9.16, 7.56], [-2.06, 4.48, 8.1], [0.0, 6.46, 8.05], [-2.05, 4.55, 10.79], [0.0, 1.83, 10.85], [-0.0, 6.52, 10.87], [-2.06, 8.41, 11.09], [-0.0, 6.39, 13.72], [-2.06, 3.7, 13.95], [-2.06, 8.3, 13.95], [-0.0, 1.02, 14.18], [-2.06, 8.22, 16.77], [-0.0, 5.54, 17.0], [-0.0, 0.93, 17.0], [-2.06, 2.85, 17.23], [0.0, 0.83, 19.89], [-2.09, 7.36, 20.02], [-2.04, 2.74, 20.05], [-0.01, 4.72, 20.2], [-1.94, 2.75, 23.0], [-0.02, 9.26, 23.02], [-4.11, 4.56, 23.04], [-2.15, 6.54, 23.34], [-6.65, 7.45, 35.64], [-9.88, 8.11, 35.07], [-5.19, 5.48, 33.12], [-4.31, 15.35, 32.37], [-5.18, 5.51, 29.62], [-4.29, 15.37, 28.96], [-6.62, 7.56, 27.1], [-9.89, 7.95, 26.32], [-9.59, 11.4, 35.64], [-0.48, 2.85, 35.07], [-8.12, 9.43, 33.12], [-11.35, 10.08, 32.37], [-8.13, 9.44, 29.64], [-11.34, 10.07, 28.94], [-9.61, 11.35, 26.96], [-0.55, 2.8, 26.25], [-0.19, 6.14, 35.64], [-3.42, 6.79, 35.07], [1.27, 4.17, 33.12], [-1.96, 4.82, 32.37], [1.27, 4.14, 29.61], [-1.97, 4.82, 28.9], [-0.22, 6.1, 27.0], [-3.4, 6.8, 26.24], [-3.13, 10.08, 35.64], [-6.36, 10.74, 35.07], [-1.66, 8.11, 33.12], [-4.89, 8.77, 32.37], [-1.68, 8.1, 29.64], [-4.87, 8.84, 28.98], [-3.16, 10.1, 26.99], [-6.35, 10.89, 26.29], [-6.06, 14.03, 35.64], [-9.29, 14.68, 35.07], [-4.6, 12.06, 33.12], [-7.83, 12.72, 32.37], [-4.59, 12.09, 29.64], [-7.84, 12.68, 28.92], [-6.05, 14.02, 27.06], [-9.36, 14.73, 26.32], [3.33, 8.77, 35.64], [0.1, 9.42, 35.07], [-7.54, 16.0, 33.12], [1.57, 7.45, 32.37], [-7.54, 15.98, 29.64], [1.58, 7.43, 28.95], [3.36, 8.78, 27.05], [0.11, 9.41, 26.58], [-3.72, 3.51, 35.64], [-2.83, 13.37, 35.07], [1.86, 10.74, 33.12], [-1.37, 11.4, 32.37], [1.87, 10.76, 29.64], [-1.38, 11.44, 28.89], [-3.71, 3.53, 26.93], [-2.73, 13.45, 26.24]], "relaxed_positions_A": [[-4.11, 11.93, 7.58], [-6.16, 9.16, 7.56], [-6.17, 13.69, 8.1], [-8.22, 6.46, 8.05], [-6.17, 13.75, 10.79], [-4.11, 11.04, 10.85], [-8.22, 6.52, 10.87], [-10.28, 8.41, 11.09], [-8.22, 6.39, 13.72], [-6.17, 12.91, 13.95], [-10.28, 8.3, 13.95], [-4.11, 10.22, 14.18], [-10.28, 8.22, 16.77], [-4.11, 14.74, 17.0], [-4.11, 10.14, 17.0], [-6.17, 12.06, 17.23], [-4.11, 10.04, 19.86], [-6.17, 16.62, 20.01], [-6.16, 11.91, 20.01], [-4.12, 13.88, 20.15], [-6.17, 11.96, 22.94], [-8.22, 9.32, 23.16], [-8.18, 13.89, 22.79], [-6.15, 15.78, 23.31], [0.0, 11.93, 7.58], [-2.05, 9.16, 7.56], [-2.06, 13.69, 8.1], [-4.11, 6.46, 8.05], [-2.05, 13.75, 10.79], [0.0, 11.04, 10.85], [-4.11, 6.52, 10.87], [-6.17, 8.41, 11.09], [-4.11, 6.39, 13.72], [-2.06, 12.91, 13.95], [-6.17, 8.3, 13.95], [0.0, 10.22, 14.18], [-6.17, 8.22, 16.77], [-4.11, 5.54, 17.0], [0.0, 10.14, 17.0], [-2.06, 12.06, 17.23], [0.01, 10.04, 19.84], [-6.14, 7.37, 20.13], [-2.05, 11.93, 20.05], [-4.11, 4.64, 20.25], [-2.12, 11.95, 22.94], [-4.12, 9.3, 23.25], [-4.16, 13.91, 22.81], [-6.16, 6.34, 23.51], [-8.22, 11.93, 7.58], [-10.27, 9.16, 7.56], [-10.28, 13.69, 8.1], [-8.22, 15.67, 8.05], [-10.28, 13.75, 10.79], [-8.22, 11.04, 10.85], [-8.22, 15.72, 10.87], [2.05, 8.41, 11.09], [-8.22, 15.59, 13.72], [-10.28, 12.91, 13.95], [2.06, 8.3, 13.95], [-8.22, 10.22, 14.18], [2.06, 8.22, 16.77], [-8.22, 14.74, 17.0], [-8.22, 10.14, 17.0], [-10.28, 12.06, 17.23], [-8.23, 10.05, 19.85], [2.09, 7.4, 20.03], [-10.29, 11.96, 20.04], [-8.2, 13.89, 20.14], [-10.29, 12.05, 22.88], [0.01, 0.07, 23.24], [0.02, 4.8, 22.88], [2.14, 6.51, 23.36], [0.0, 2.72, 7.58], [2.06, 9.16, 7.56], [-2.06, 4.48, 8.1], [0.0, 6.46, 8.05], [-2.05, 4.55, 10.79], [0.0, 1.83, 10.85], [-0.0, 6.52, 10.87], [-2.06, 8.41, 11.09], [0.0, 6.39, 13.72], [-2.06, 3.7, 13.95], [-2.06, 8.3, 13.95], [0.0, 1.02, 14.18], [-2.06, 8.22, 16.77], [0.0, 5.54, 17.0], [0.0, 0.93, 17.0], [-2.06, 2.85, 17.23], [0.0, 0.85, 19.85], [-2.09, 7.38, 20.03], [-2.04, 2.74, 20.05], [-0.01, 4.72, 20.19], [-1.95, 2.76, 22.97], [-0.01, 9.27, 23.03], [-4.1, 4.56, 22.97], [-2.14, 6.53, 23.32], [-6.66, 7.46, 35.67], [-9.88, 8.12, 35.1], [-5.19, 5.49, 33.15], [-4.31, 15.36, 32.4], [-5.18, 5.51, 29.64], [-4.3, 15.37, 28.95], [-6.63, 7.54, 27.06], [-9.9, 7.97, 26.32], [-9.59, 11.41, 35.67], [-0.49, 2.86, 35.1], [-8.13, 9.44, 33.15], [-11.36, 10.09, 32.4], [-8.13, 9.44, 29.67], [-11.34, 10.08, 28.94], [-9.61, 11.37, 26.95], [-0.54, 2.81, 26.23], [-0.2, 6.15, 35.67], [-3.42, 6.8, 35.1], [1.27, 4.18, 33.15], [-1.96, 4.83, 32.4], [1.27, 4.15, 29.64], [-1.97, 4.82, 28.92], [-0.23, 6.11, 27.0], [-3.42, 6.8, 26.23], [-3.13, 10.09, 35.67], [-6.36, 10.75, 35.1], [-1.67, 8.12, 33.15], [-4.9, 8.78, 32.4], [-1.69, 8.12, 29.67], [-4.89, 8.83, 28.97], [-3.17, 10.1, 26.98], [-6.36, 10.89, 26.28], [-6.07, 14.04, 35.67], [-9.3, 14.7, 35.1], [-4.6, 12.07, 33.15], [-7.83, 12.73, 32.4], [-4.59, 12.1, 29.66], [-7.84, 12.68, 28.93], [-6.07, 14.02, 27.04], [-9.38, 14.73, 26.3], [3.33, 8.78, 35.67], [0.1, 9.43, 35.1], [-7.54, 16.01, 33.15], [1.56, 7.46, 32.4], [-7.54, 15.99, 29.66], [1.57, 7.42, 28.95], [3.35, 8.78, 27.03], [0.1, 9.42, 26.58], [-3.72, 3.52, 35.67], [-2.84, 13.38, 35.1], [1.86, 10.75, 33.15], [-1.37, 11.41, 32.4], [1.87, 10.75, 29.67], [-1.38, 11.45, 28.9], [-3.7, 3.52, 26.94], [-2.74, 13.45, 26.22]], "largest_force_eV_per_A": 0.035}, "notes_on_the_results": {"warnings": ["The Fermi level has reached r²SCAN's own conduction band, whose carriers hold it back, so the barriers are less sure. The edges are read just behind the relaxed atoms."]}, "run_times": ["structure search with the learned potential PET-MAD and D3 (152 atoms): 111 s on 16 vCPUs (Intel Xeon).", "r²SCAN+rVV10 potentials and edges of a bulk crystal in our DFT code (4 atoms): 6 s on 16 vCPUs (AMD EPYC).", "HSE06 band edges of a bulk crystal in our DFT code (4 atoms): 39 s on 16 vCPUs (AMD EPYC).", "r²SCAN+rVV10 relaxation of a slab in our DFT code, 3 runs (56 to 152 atoms): 192 to 5,267 s each on 16 vCPUs (Intel Xeon).", "r²SCAN+rVV10 single point of a slab in our DFT code (152 atoms): 977 s on 60 vCPUs (Intel Xeon).", "r²SCAN+rVV10 single point of a slab in our DFT code, 2 runs (56 to 96 atoms): 181 to 1,323 s each on 16 vCPUs (Intel Xeon).", "r²SCAN+rVV10 single point of a slab in our DFT code, with no result as it stopped with an error, 2 runs: 7 to 8 s each on 16 vCPUs (Intel Xeon)."]}